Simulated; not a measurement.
{"material": "amorphous Ge₃₄Si₁₄S₄₀.₆Se₁₁.₄", "family": "chalcogenide glasses", "design": {"Ge": 34, "As": 0, "Sb": 0, "Si": 14, "Ga": 0, "chalcogens": {"S": 78, "Se": 22}}, "nominal_atomic_percent": {"Ge": 34, "Si": 14, "S": 40.56, "Se": 11.44}, "method": "One small cell of this glass, which a learned potential quenched from the melt. r²SCAN-D3 in the DFT code relaxed the atoms without spin, in a cell whose volume the potential had set, and HSE06 was run on the result. A gap lies between a cell's highest filled and lowest empty levels at Γ. The gap without tail states leaves about four orbitals per hundred atoms out of each band. The formation energy is from the elements' crystals, with no correction. The quench is many orders of magnitude faster than any real melt's, and the glass has no hydrogen or pores, so a deposited film may be denser or lighter. This composition may crystallise or unmix when it is really melted. In tests r²SCAN-D3 lowered the potential's resting cells by 20 to 75 meV/atom, so the potential's structures are approximate.", "check_against_measurements": "None of these values has been checked against measurements.", "atoms_in_the_cell": {"Ge": 26, "S": 32, "Se": 9, "Si": 11}, "shows_crystalline_order": false, "formation_energy_ev_per_atom": -0.3, "r2scan_gap_ev": 1.053, "r2scan_gap_without_tail_states_ev": 1.663, "hse06_gap_ev": 1.415, "hse06_gap_without_tail_states_ev": 2.101, "relaxation": {"converged": true, "steps": 11, "energy_change_ev": -2.11, "largest_force_left_ev_per_angstrom": 0.051}, "structure_from_the_learned_potential": {"cubic_cell_side_angstrom": 12.77, "positions_angstrom": {"Ge": [[3.172, 10.864, 8.93], [4.469, 7.814, 5.887], [3.536, 0.787, 6.618], [2.532, 4.563, 7.704], [11.256, 0.356, 5.271], [9.176, 1.545, 5.913], [7.741, 6.937, 2.111], [6.169, 12.083, 4.226], [8.225, 10.038, 6.258], [3.998, 5.684, 2.774], [8.196, 11.012, 10.938], [6.569, 7.107, 10.695], [1.964, 8.662, 9.024], [5.956, 9.404, 7.307], [12.036, 12.189, 7.472], [11.324, 7.008, 9.945], [8.514, 3.024, 3.959], [3.989, 3.752, 12.291], [2.299, 7.173, 7.067], [6.34, 9.503, 9.827], [7.405, 5.289, 4.026], [2.503, 7.221, 10.92], [4.463, 5.71, 10.733], [8.414, 6.733, 12.32], [11.609, 9.697, 7.585], [0.139, 8.03, 6.165]], "S": [[5.466, 7.207, 1.439], [9.441, 9.432, 8.146], [4.597, 4.94, 8.619], [0.754, 6.589, 2.365], [5.138, 10.675, 1.437], [7.432, 8.878, 3.42], [8.652, 6.173, 5.721], [4.411, 11.155, 7.053], [10.455, 4.011, 8.581], [2.661, 3.214, 4.084], [1.934, 3.74, 0.519], [5.254, 5.769, 4.84], [7.786, 6.21, 8.953], [9.096, 4.587, 11.816], [12.089, 5.944, 5.798], [0.426, 6.409, 11.684], [10.414, 7.981, 3.507], [1.092, 0.716, 11.9], [1.977, 0.196, 8.673], [12.372, 9.345, 1.092], [7.957, 12.443, 2.724], [2.724, 8.484, 0.02], [2.184, 12.575, 4.978], [5.561, 1.632, 4.463], [3.555, 0.728, 1.64], [4.558, 10.64, 10.684], [3.901, 9.06, 4.034], [0.511, 9.468, 4.442], [10.079, 8.032, 11.549], [8.36, 9.947, 0.249], [0.258, 1.287, 2.353], [12.528, 9.172, 9.647]], "Se": [[10.439, 4.292, 3.136], [1.272, 3.65, 9.684], [10.661, 0.377, 9.219], [7.579, 12.513, 6.413], [7.541, 2.496, 9.302], [4.376, 1.831, 10.917], [7.056, 0.103, 12.053], [12.576, 2.34, 5.756], [5.399, 3.748, 1.656]], "Si": [[9.519, 2.116, 8.229], [5.496, 8.987, 2.675], [1.784, 1.682, 0.904], [4.215, 2.241, 2.971], [12.42, 8.309, 2.933], [10.404, 6.099, 4.55], [7.13, 11.46, 1.051], [0.853, 7.724, 0.554], [8.684, 4.457, 9.734], [2.205, 1.666, 10.299], [1.289, 1.568, 4.224]]}}, "structure_relaxed_by_dft": {"cubic_cell_side_angstrom": 12.77, "positions_angstrom": {"Ge": [[3.349, 10.873, 8.981], [4.522, 7.778, 5.944], [3.69, 1.023, 6.29], [2.724, 4.239, 7.691], [11.078, 0.404, 4.837], [9.117, 1.64, 5.807], [7.592, 6.762, 2.146], [6.263, 11.967, 4.361], [8.466, 10.128, 6.089], [3.903, 5.944, 2.925], [8.609, 11.041, 11.174], [6.615, 7.21, 10.736], [2.051, 8.726, 8.98], [6.151, 9.473, 7.243], [11.359, 12.184, 7.111], [11.419, 7.062, 10.06], [8.313, 2.775, 3.598], [3.973, 3.779, 12.31], [2.266, 7.055, 7.129], [6.558, 9.626, 9.833], [7.448, 5.139, 4.14], [2.661, 7.409, 10.963], [4.524, 5.774, 10.808], [8.388, 6.639, 12.402], [11.685, 9.708, 7.635], [0.207, 8.113, 6.133]], "S": [[5.377, 7.139, 1.36], [9.536, 9.274, 8.046], [4.653, 4.944, 8.748], [0.659, 6.681, 2.263], [5.197, 10.729, 1.49], [7.326, 8.699, 3.416], [8.598, 6.268, 5.733], [4.386, 10.991, 6.972], [10.405, 4.064, 8.767], [2.607, 3.277, 4.039], [1.92, 3.77, 0.463], [5.217, 5.71, 4.952], [7.873, 6.256, 9.093], [8.653, 4.404, 11.984], [12.134, 6.066, 5.673], [0.615, 6.528, 11.616], [10.285, 7.925, 3.324], [1.042, 0.64, 11.925], [2.101, 0.022, 8.794], [12.409, 9.549, 1.062], [8.063, 12.234, 2.959], [2.751, 8.713, 0.032], [2.189, 12.702, 4.898], [5.463, 1.577, 4.464], [3.457, 0.727, 1.636], [4.754, 10.769, 10.664], [3.747, 8.716, 3.93], [0.336, 9.568, 4.398], [10.283, 7.744, 11.922], [8.436, 9.831, 0.409], [0.143, 1.428, 2.321], [12.661, 9.291, 9.702]], "Se": [[10.233, 4.371, 3.112], [1.267, 3.381, 9.554], [10.742, 0.442, 9.102], [7.542, 12.629, 6.503], [7.501, 2.458, 9.201], [4.417, 1.772, 11.075], [7.336, 0.118, 12.255], [12.43, 2.358, 5.723], [5.319, 3.771, 1.659]], "Si": [[9.513, 2.209, 8.139], [5.422, 8.941, 2.599], [1.693, 1.693, 0.891], [4.131, 2.237, 2.942], [12.294, 8.394, 2.856], [10.341, 6.134, 4.536], [7.264, 11.405, 1.166], [0.872, 7.904, 0.533], [8.567, 4.383, 9.846], [2.261, 1.508, 10.365], [1.165, 1.669, 4.218]]}}, "run_times": ["a learned potential's quench at 0.5 K/ps in LAMMPS, 4 melts to a run, 4 runs (399 to 401 atoms): 5,073 to 5,360 s each on 4 vCPUs (Intel Xeon).", "a learned potential's quench of 6 small cells in LAMMPS (79 atoms): 214 s on 4 vCPUs (Intel Xeon).", "r²SCAN-D3 relaxation, 6 runs (78 to 79 atoms): 92 to 233 s each on 16 vCPUs (AMD EPYC, Intel Xeon).", "r²SCAN-D3 single point, 6 runs (78 to 79 atoms): 8 to 17 s each on 16 vCPUs (AMD EPYC, Intel Xeon).", "HSE06 single point, 6 runs (78 to 79 atoms): 40 to 47 s each on 16 vCPUs (Intel Xeon)."]}